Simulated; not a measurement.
{"series": "A film of a polar (Pca2₁) fluorite-type crystal (001), 8 cation planes thick, at the polar bulk's lattice, between IrAl(110) electrodes, polarised upwards, with one O moved from the film's outermost layer into the electrode at the top face", "what_changes": "the film", "about": "These values are gathered from the members' own records, and the series may have further members that aren't given here. A pair of members is compared in the methods that have both. The methods disagree on it if two put it in opposite orders, each by more than any stated margin, and it's otherwise too close to tell if one is within that margin. Signs are counted likewise. A percentage is null where the mean size is within the margin. Agreement between methods doesn't show that they're right.", "quantities": [{"quantity": "the energy to make the defect, in eV", "methods_and_checks": ["Each is a shorted, periodic stack at 0 K, relaxed in r²SCAN+rVV10 in VASP from one domain, with interfaces that the learned potential PET-MAD proposed. The other methods are single points on that structure. The electrodes are strained onto the film, by amounts and in cells that can differ between members. An alloy is one ordered arrangement. A stack with an electrode of pure Fe, Co or Ni has collinear spin, and any other has no spin, even if it's magnetic. A defect can trade electrons with the electrodes, and a charged one is then a sheet of charge, which can cost more than a dilute one would. Against measurements of which electrode takes more oxygen from Hf₀.₅Zr₀.₅O₂, three of four pairs are in the right order, which just misses our mark. TiN rightly comes before RuO₂, Mo and Pt, but W wrongly comes after Pt, by 0.3 eV (9%). Faces of nearly the same energy can have very different barriers, and the search can miss a lower one. Between HfO₂, Hf₀.₅Zr₀.₅O₂ and ZrO₂ on one electrode, beyond the usual shift between those films, 30% of the barriers differed by over 0.25 eV (14% of their mean), and the worst by 2.5 eV, which can reverse the change on switching. So such a difference may come from the face that was found, and not from the film or electrode."], "members": [{"member": "HfO₂", "note": "There is one in 79 Å², and the emptied site is 18.0 Å above the bottom cation plane and the atom is 21.4 Å above the bottom cation plane. Its cell has 79 Å², with an electrode strained by up to 3%. It has doubts on the k-mesh.", "r²SCAN+rVV10": 3.98, "PBEsol": 3.65, "LDA": 3.48, "RPBE": 4.03}, {"member": "Hf₀.₅Zr₀.₅O₂", "note": "There is one in 79 Å², and the emptied site is 18.1 Å above the bottom cation plane and the atom is 21.2 Å above the bottom cation plane. Its cell has 79 Å², with an electrode strained by up to 3%. It has doubts on a distorted electrode and large moves of the atoms near its defect.", "r²SCAN+rVV10": 3.44, "PBEsol": 3.22, "LDA": 3.08, "RPBE": 3.32}, {"member": "ZrO₂", "note": "There is one in 80 Å², and the emptied site is 18.1 Å above the bottom cation plane and the atom is 21.6 Å above the bottom cation plane. Its cell has 80 Å², with an electrode strained by up to 4%.", "r²SCAN+rVV10": 3.44, "PBEsol": 3.16, "LDA": 2.96, "RPBE": 3.59}], "agreement": {"margin": 0.05, "all methods": {"on_each_member's_sign": {"agree": 3, "disagree": 0}, "on_each_pair's_order": {"agree": 2, "disagree": 1}}, "PBEsol against r²SCAN+rVV10": {"on_each_member's_sign": {"agree": 3, "disagree": 0}, "on_each_pair's_order": {"agree": 2, "disagree": 0, "too_close_to_tell": 1}, "mean_difference": -0.277, "mean_absolute_difference_as_percent_of_the_mean_size": 7.6, "mean_absolute_difference_in_changes_between_members_as_percent_of_their_mean_size": 20.4}, "LDA against r²SCAN+rVV10": {"on_each_member's_sign": {"agree": 3, "disagree": 0}, "on_each_pair's_order": {"agree": 2, "disagree": 0, "too_close_to_tell": 1}, "mean_difference": -0.447, "mean_absolute_difference_as_percent_of_the_mean_size": 12.3, "mean_absolute_difference_in_changes_between_members_as_percent_of_their_mean_size": 25.9}, "RPBE against r²SCAN+rVV10": {"on_each_member's_sign": {"agree": 3, "disagree": 0}, "on_each_pair's_order": {"agree": 2, "disagree": 0, "too_close_to_tell": 1}, "mean_difference": 0.0267, "mean_absolute_difference_as_percent_of_the_mean_size": 2.9, "mean_absolute_difference_in_changes_between_members_as_percent_of_their_mean_size": 50.0}}}]}